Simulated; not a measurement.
{"formula": "Rb3Rh2O4", "space_group": "Cmcm", "property": "orbital make-up of the electronic states", "method": {"name": "r²SCAN, with Löwdin's projections of the states", "program": "our DFT code", "known_error": "In our tests on 61 crystals, our DFT code and VASP agreed within 0.05 eV on a centre and 1 point on a share nine times in ten, but another choice of orbitals often changes a share by 10 to 60% of itself, and typically moves a centre by 0.1 eV, or by 0.3 for an early metal's d and 0.7 for a metal's p."}, "notes": ["Our DFT code projects the states on free atoms' orbitals, made orthogonal by Löwdin's method, and our own script averages over energy, so counts and shares are approximate.", "A shell's centre is the mean energy of the middle 80% of its filled states, over all its element's atoms, and its marks are the means around their 10% and 90% points. Its count includes its share of the bonds, so a formally empty shell has one too.", "What a shell has below the lowest energy that is counted, as in the 2s bands of N, O and F, is left out, so its count can be short.", "Energies are from the valence-band top, and states are counted down to −12 eV, or −17 for Rb 4p. A shell may have gaps between its marks, so its centre is a mean and needn't be a level. Weight in a distant band can pull a mark far out, and the centre too.", "The shares of the highest filled and the lowest empty state are means over any states that are degenerate with them. Those within 0.3 eV can differ, since a flatter band nearby can outweigh that state.", "The rest of the states lies in shells that aren't named, such as most elements' outer s, or in no orbital, as between the atoms. Most metals' empty p shells aren't projected on, so their neighbours' counts and shares take in part of that weight.", "These states are calculated without spin–orbit coupling, which would split Rb 4p.", "The remaining notes are on the crystal's structure and ground state.", "r²SCAN can choose the wrong magnetic order, or give one to a crystal that really has none."], "caution": "The crystal's structure or ground state is in some doubt; see the notes after the results.", "structure": {"cell": {"a": 6.342, "b": 10.173, "c": 10.48}, "sites": [["Rb", "4c", 0, 0.2734, 0.25], ["Rb", "8f", 0, 0.3586, 0.5817], ["Rh", "4a", 0, 0, 0], ["Rh", "4c", 0, 0.9306, 0.25], ["O", "16h", 0.2045, 0.095, 0.6073]], "relaxed_in": "r²SCAN", "starting_structure": "a guess, made by putting other elements into another crystal's structure, and relaxing or resizing it with learned potentials"}, "values": {"filled_shells": {"Rb 4p": {"electrons_per_atom": 5.9, "centre_eV": -11.11, "lower_mark_eV": -11.6, "upper_mark_eV": -10.8}, "Rh 4d": {"electrons_per_atom": 7.5, "centre_eV": -2.48, "lower_mark_eV": -5.6, "upper_mark_eV": -0.3}, "O 2p": {"electrons_per_atom": 5.0, "centre_eV": -3.54, "lower_mark_eV": -5.6, "upper_mark_eV": -0.8}}, "shares_within_0.3_eV_of_the_valence_band_top_percent": {"Rh 4d": 57, "O 2p": 40, "the rest": 3}, "shares_within_0.3_eV_of_the_conduction_band_bottom_percent": {"Rh 4d": 62, "O 2p": 33, "the rest": 4}, "shares_of_the_highest_filled_state_percent": {"Rh 4d": 53, "O 2p": 45, "the rest": 2}, "shares_of_the_lowest_empty_state_percent": {"Rh 4d": 63, "O 2p": 32, "the rest": 5}}, "ground_state": {"method": "r²SCAN", "program": "our DFT code", "energy_above_hull_meV_per_atom": 0, "magnetic_order": "antiferromagnetic"}, "notes_on_the_results": {"notes": ["The highest energy at which Rb 4p holds most of the states is −10.58 eV, and the next band begins 4.05 eV above that.", "The remaining notes are on the crystal's structure and ground state.", "Without a U, the gap in r²SCAN of a compound with moments on an open d shell can be several times too narrow.", "The ground state leaves out spin–orbit coupling, which is strong on Rh, and can change or remove the moments, and with them the order and any gap."]}, "run_times": {"this_property": ["Our DFT code, r²SCAN single point with density of states (36 atoms, 5×5×5 k-mesh, 10×10×10 k-mesh for the density of states, spin-polarised): 22 min on 16 vCPUs (AMD EPYC)."]}}